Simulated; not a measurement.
{"formula": "Fr2K5O2Cl3", "space_group": "I4/mmm", "property": "band gap", "method": {"name": "HSE06, without phonons or spin–orbit coupling, but for the values that name the coupling", "program": "dft", "known_error": "In our tests on 150 semiconductors to which it gave 1 to 4 eV, HSE06 missed the measured gap by 0.3 eV on average, and was up to about 1 eV too narrow in ionic ones."}, "notes": ["The change that spin–orbit coupling makes to the gap is from HSE06 made self-consistent with it.", "The remaining notes are on the crystal's structure and ground state.", "Nearly all the compounds of Fr from which the hull is built are copies of like elements' compounds, so a missing competing phase is likelier than usual."], "values": {"band_gap_eV": 2.19, "gap_type": "direct", "valence_top_at": "Γ", "conduction_bottom_at": "Γ", "least_direct_gap_eV": 2.19, "band_gap_with_spin_orbit_eV": 2.17, "least_direct_gap_with_spin_orbit_eV": 2.17}, "structure": {"cell": {"a": 5.131, "c": 27.412}, "sites": [["Fr", "4e", 0, 0, 0.194], ["K", "2a", 0, 0, 0], ["K", "8g", 0, 0.5, 0.0906], ["O", "4e", 0, 0, 0.094], ["Cl", "2b", 0, 0, 0.5], ["Cl", "4e", 0, 0, 0.3336]], "relaxed_in": "r²SCAN+rVV10", "starting_structure": "a guess, made by putting other elements into another crystal's structure, with its cell estimated from like compounds, by learned potentials and a fit to DFT's volumes"}, "ground_state": {"method": "r²SCAN+rVV10", "program": "dft", "energy_above_hull_meV_per_atom": 14, "band_gap_eV": 1.32, "band_gap_with_spin_orbit_eV": 1.31, "magnetic_order": "none"}, "run_times": {"this_property": ["HSE06 single point with band energies (12 atoms, 49 k-points, bands at 4 k-points): 18 s on 32 vCPUs (Intel Xeon).", "HSE06 single point (12 atoms, 25 k-points): 21 s on 16 vCPUs (Intel Xeon).", "HSE06+SOC single point (12 atoms, 25 k-points): 4.2 min on 32 vCPUs (Intel Xeon).", "Together these used 2.5 vCPU-hours."]}}